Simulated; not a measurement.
{"property": "local vibrational modes of a defect", "host": "β-Ga₂O₃", "formula": "Ga2O3", "defect": "C on a site of O paired with a vacancy of O", "symbol": "C_O–v_O", "charge": "-2", "space_group_of_the_host": "C2/m", "series": ["Local modes of C on a site of O paired with another defect, in β-Ga₂O₃", "Local modes of C_O–v_O in β-Ga₂O₃, by charge", "Local modes of C_O–v_O(-2) across hosts"], "method": "Every value is calculated by DFT, and not measured, in the plane-wave PAW program VASP 6.6.1, and is in the meta-GGA r²SCAN unless it's under another method's name. The cell has 80 sites, on the lattice of r²SCAN in our DFT code, with one mean-value k-point, a cutoff of 500 eV and the PAW files C_GW_new, Ga_d_GW and O_GW_new. Its charge has a uniform background, and its forces no correction for that. Each run began with a rough one in PBEsol, from neutral atoms, whose mismatch in charge can set off a BRMIX warning there. The form and spin that it starts from were the lowest at this charge in HSE06, in a search of many sites, shapes and spins in our DFT code, on an earlier build, in which this charge is stable for some Fermi levels. That leaves out states whose carrier spreads into the host's bands. Such a search misses a lower form in about 4% of cases. r²SCAN relaxed that start, and moved the light atom (C#1) by ±0.02 Å along three axes. The other force constants began as the perfect supercell's in r²SCAN, with guessed springs for new bonds. Those that a local mode needs were then calculated, by further moves along it, until at least 95% of it lay along calculated moves. That analysis is by our own code. To compare methods, the screened hybrid HSE06 and the GGAs PBEsol and RPBE were each set to relax the defect in that cell, and to move it there along the highest of those modes, up to three (only the highest of a degenerate set), allowing for a small change in their shape. All keep that one lattice. Each method's own would change its values. There is no dispersion term, spin–orbit coupling, temperature or zero-point expansion of the lattice.", "lab_check": "For modes of heavier atoms, r²SCAN passed a check against 45 measured lines in semiconductors, with none in an oxide. It found no mode for one. Its harmonic values of the rest were 2.0% off on average and 9% at worst, and its changes between defects in one host were 8% off, with the right sign in 269 of the 270 that were over 3%. HSE06 was about 2% off, and PBEsol and RPBE 3 to 4% too low. Over both H and heavier atoms, 45 isotope shifts were 4.6% off. Most of the measured lines were read in abstracts, reviews and tables, and no mode in a gap of the host's bands was among them.", "known_error": "In 95 defects in oxides, nitrides and other crystals with wide gaps, a cell of about twice this size changed local modes by 0.5% on average and 2.6% at most, but for one that relaxed otherwise. A 2×2×2 k-mesh changed those of about 120 defects by 0.2% on average and 3% at most. Harder PAW files at 950 eV changed 115 defects' modes by 0.5% on average and 7% at most. Moving every atom changed three defects' by at most 0.2%. A mode near a band's edge can count as local in one cell and not in another, and one can be missed if it's weakly localised, above all in a gap, or if it lies mostly on a displaced neighbour. Under 1,000 cm⁻¹ HSE06's values, which come from its forces, are now and then rough. ", "definitions": "A local mode here lies outside the perfect crystal's phonon bands (over 1% above their top, or in a gap and 2.5% clear of them), and has at least 30% of its kinetic energy on the light atoms and their neighbours. The defect's other atoms may have modes of their own, which are given apart, and only where they were calculated and lie over 2% above the bands. The point group is that of the atoms within about 3 Å of the defect, to 0.05 Å. Modes that it makes degenerate are given as one, at their mean, since the cell's shape and its k-points can split them, and can lower the point group too. Wavenumbers are harmonic unless they're called anharmonic, and are for each element's commonest isotope. Whether a mode shows in infrared absorption or Raman scattering isn't calculated. A light atom's force constants and own wavenumbers are with every other atom held, along its three principal axes, and aren't lines of a spectrum. Its quartiles are those of the wavenumbers among which its kinetic energy along that axis is shared once all atoms move. Inside the host's bands these are rough, since they rest mostly on the perfect crystal's force constants, and are no sharp lines. A small v is a vacancy.", "structure_in_r²SCAN": {"shape": "One C lies on a 4-fold site of O, with 4 Ga at 1.87 to 1.96 Å. A 3-fold site of O is empty, 2.84 Å from the C. Of the host's other atoms, these have drawn together: Ga–Ga from 3.04 to 2.47 Å.", "point_group": "C1", "atoms_Å": {"C#1": "0.000 0.000 0.000", "Ga#2": "-1.338 -0.046 1.305", "Ga#3": "0.367 1.390 -1.290", "Ga#4": "1.759 -0.063 0.838", "Ga#5": "0.121 -1.467 -1.287"}, "largest_force_left_eV/Å": 0.007}, "electrons_in_r²SCAN": {"net_spin_μB": 0, "least_gap_within_one_spin_at_the_k_point_eV": 2.72, "energies_of_other_net_spins_above_it_unrelaxed_eV": {"2 μB": 2.9}}, "top_of_the_host's_phonon_bands_in_r²SCAN": "809 cm⁻¹, from the force constants of a perfect cell of 170 sites. Those lack the long-range field of the longest longitudinal optical waves, which may lie higher, or in a gap. Without that field a gap among the optical bands can also close, and a mode in it then isn't listed.", "local_modes": [{"r²SCAN_wavenumber_cm⁻¹": 935, "degeneracy": 1, "lies": "16% above the host's phonon bands", "motion": "It mainly stretches Ga#2–C#1.", "shares_of_its_kinetic_energy": {"C#1": 0.89, "Ga#2": 0.04}, "moves_for_a_longest_of_1": {"C#1": "0.65 0.09 -0.76", "Ga#2": "-0.06 0.00 0.06"}, "changes_of_bonds_with_those_moves": {"C#1–Ga#2": 1.08, "C#1–Ga#3": -0.74, "C#1–Ga#4": -0.27, "C#1–Ga#5": -0.5}, "isotopes_in_r²SCAN": [{"change": "¹³C in place of ¹²C at C#1", "wavenumber_cm⁻¹": 903, "shift_cm⁻¹": -32.3}], "by_method_cm⁻¹": {"r²SCAN": 935, "HSE06": 932, "PBEsol": 908, "RPBE": 932}, "methods'_range_as_%_of_their_mean": 2.9}], "light_atoms_in_r²SCAN": [{"atom": "C#1", "neighbours_Å": {"Ga#2": 1.87, "Ga#3": 1.931, "Ga#4": 1.949, "Ga#5": 1.956}, "principal_axes": [{"axis": "-0.65 -0.09 0.75", "force_constant_eV/Å²": 35.4, "own_wavenumber_cm⁻¹": 895, "quartiles_cm⁻¹": [940, 940, 940]}, {"axis": "-0.55 -0.63 -0.55", "force_constant_eV/Å²": 20.5, "own_wavenumber_cm⁻¹": 682, "quartiles_cm⁻¹": [660, 700, 760]}, {"axis": "-0.52 0.77 -0.36", "force_constant_eV/Å²": 18.4, "own_wavenumber_cm⁻¹": 646, "quartiles_cm⁻¹": [630, 670, 710]}]}], "bonds_by_method_Å": {"mean from C#1 to Ga#2 and Ga#3": {"r²SCAN": 1.901, "HSE06": 1.903, "PBEsol": 1.902, "RPBE": 1.896}}, "host_crystal": {"primitive_cell_Å": ["0.0000 3.0398 0.0000", "-1.3888 0.0000 5.6410", "6.1283 -1.5199 0.0022"], "supercell_matrices": {"80 sites": [[-1, 1, -1], [2, 0, -1], [-3, -1, -1]]}}, "run_times": ["r²SCAN relaxation, force constants and local modes, in VASP, in the small cell (79 atoms): 1,885 s on 16 vCPUs (Intel Xeon).", "HSE06 relaxation and displacements, in VASP, in the small cell (79 atoms): 3,232 s on 32 vCPUs (Intel Xeon).", "PBEsol relaxation and displacements, in VASP, in the small cell (79 atoms): 677 s on 16 vCPUs (AMD EPYC).", "RPBE relaxation and displacements, in VASP, in the small cell (79 atoms): 616 s on 16 vCPUs (Intel Xeon).", "r²SCAN single point at another spin, in VASP, in the small cell (79 atoms): 261 s on 16 vCPUs (AMD EPYC)."]}